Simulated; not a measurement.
{"series": "Adsorption of compounds of Ta on hydroxylated monoclinic HfO₂(-111), with 2.3 terminal OH and 2.3 bridging OH per nm²", "what_changes": "the ligands", "about": "These values are gathered from the members' own records, and the series may have further members that aren't given here. A pair of members is compared in the methods that have both. The methods disagree on it if two put it in opposite orders, each by more than any stated margin, and it's otherwise too close to tell if one is within that margin. Signs are counted likewise. A percentage is null where the mean size is within the margin. Agreement between methods doesn't show that they're right.", "quantities": [{"quantity": "adsorption energy, in eV", "methods_and_checks": ["Plane-wave PAW DFT, with one adsorbate in a periodic slab's cell. A learned potential proposed the poses, r²SCAN+rVV10 relaxed the best, and the other functionals took its lowest structure, which they relaxed again on metals and left as it was elsewhere, so another form may be lower in them. Each value is for the lowest structure found in which the adsorbate stays whole, counted from the clean slab and the free adsorbate, and is negative for binding. A member that reacted in every start, or in effect in its lowest structure, is missing. Reactions weren't searched for and no barrier was calculated, so a member with no remark on a lower product may be only metastable too. Members can also differ in their cell, as each one's coverage shows, and unlike surfaces in their slab's thickness and in how fully they're ended."], "members": [{"member": "TaF5", "note": "0.8 per nm²; Ta bonded to the surface's O at 2.01 Å, hydrogen-bonded, with 1 Ta–F bond much stretched, with 1 Hf–O bond of the slab opened; counted from the monomer, though its vapour can be largely dimers; its class is unchecked against measurements; its own record has a doubt", "r²SCAN+rVV10": -3.66, "rev-vdW-DF2": -2.89, "RPBE-D3": -2.33, "HSE06-D3": -3.51, "ωB97M-V": -3.68}, {"member": "TaCl5", "note": "0.8 per nm²; Ta bonded to the surface's O at 1.87 Å, hydrogen-bonded, with 1 Hf–O and 1 O–H bonds of the slab opened; its class is unchecked against measurements", "r²SCAN+rVV10": -2.99, "rev-vdW-DF2": -2.53, "RPBE-D3": -2.43, "HSE06-D3": -3.3, "ωB97M-V": -3.19}, {"member": "Ta(NMe2)5", "note": "0.8 per nm²; Ta bonded to the surface's O at 2.29 Å, hydrogen-bonded; the search also met a lower product of a reaction, at -2.34 eV in r²SCAN+rVV10; its class is unchecked against measurements", "r²SCAN+rVV10": -1.55, "rev-vdW-DF2": -1.1, "RPBE-D3": -1.23, "HSE06-D3": -1.71, "ωB97M-V": -1.62}, {"member": "Ta(NtBu)(NEt2)3", "note": "0.6 per nm²; H partly bonded to the surface's Hf at 2.61 Å, hydrogen-bonded; the search also met a lower product of a reaction, at -1.85 eV in r²SCAN+rVV10; its class is unchecked against measurements", "r²SCAN+rVV10": -1.57, "rev-vdW-DF2": -1.18, "RPBE-D3": -1.43, "HSE06-D3": -1.81, "ωB97M-V": -1.69}], "agreement": {"margin": 0.05, "all methods": {"on_each_member's_sign": {"agree": 4, "disagree": 0}, "on_each_pair's_order": {"agree": 4, "disagree": 1, "too_close_to_tell": 1}}, "rev-vdW-DF2 against r²SCAN+rVV10": {"on_each_member's_sign": {"agree": 4, "disagree": 0}, "on_each_pair's_order": {"agree": 5, "disagree": 0, "too_close_to_tell": 1}, "mean_difference": 0.518, "mean_absolute_difference_as_percent_of_the_mean_size": 21.2, "mean_absolute_difference_in_changes_between_members_as_percent_of_their_mean_size": 14.8}, "RPBE-D3 against r²SCAN+rVV10": {"on_each_member's_sign": {"agree": 4, "disagree": 0}, "on_each_pair's_order": {"agree": 4, "disagree": 1, "too_close_to_tell": 1}, "mean_difference": 0.588, "mean_absolute_difference_as_percent_of_the_mean_size": 24.1, "mean_absolute_difference_in_changes_between_members_as_percent_of_their_mean_size": 49.2}, "HSE06-D3 against r²SCAN+rVV10": {"on_each_member's_sign": {"agree": 4, "disagree": 0}, "on_each_pair's_order": {"agree": 5, "disagree": 0, "too_close_to_tell": 1}, "mean_difference": -0.14, "mean_absolute_difference_as_percent_of_the_mean_size": 8.8, "mean_absolute_difference_in_changes_between_members_as_percent_of_their_mean_size": 18.8}, "ωB97M-V against r²SCAN+rVV10": {"on_each_member's_sign": {"agree": 4, "disagree": 0}, "on_each_pair's_order": {"agree": 5, "disagree": 0, "too_close_to_tell": 1}, "mean_difference": -0.102, "mean_absolute_difference_as_percent_of_the_mean_size": 4.2, "mean_absolute_difference_in_changes_between_members_as_percent_of_their_mean_size": 7.6}}}]}